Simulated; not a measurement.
{"material": "amorphous Si₇₀Sc₂₀Ti₁₀ oxide", "family": "silicate, aluminate and oxynitride glasses", "design": {"Al": 0, "Mg": 0, "Sr": 0, "La": 0, "Y": 0, "Sc": 20, "Ta": 0, "Ti": 10, "nitrogen": 0}, "nominal_atomic_percent": {"Si": 24.14, "Sc": 6.9, "Ti": 3.45, "O": 65.52}, "method": "One small cell of this glass, which a learned potential quenched from the melt. r²SCAN in the DFT code relaxed the atoms without spin, in a cell whose volume the potential had set, and HSE06 was run on the result. A gap lies between a cell's highest filled and lowest empty levels at Γ, so tail and defect states count. The formation energy is from the elements' crystals and O₂ and N₂ molecules, with no correction. The quench is many orders of magnitude faster than any real melt's, and the glass has no hydrogen or pores, so a deposited film may be denser or lighter. This composition may crystallise or unmix when it is really melted.", "check_against_measurements": "None of these values has been checked against measurements.", "atoms_in_the_cell": {"O": 53, "Sc": 6, "Si": 19, "Ti": 3}, "shows_crystalline_order": false, "formation_energy_ev_per_atom": -3.085, "r2scan_gap_ev": 3.704, "hse06_gap_ev": 5.007, "relaxation": {"converged": true, "steps": 8, "energy_change_ev": -0.145, "largest_force_left_ev_per_angstrom": 0.047}, "structure_from_the_learned_potential": {"cubic_cell_side_angstrom": 10.605, "positions_angstrom": {"O": [[10.526, 9.442, 5.579], [6.285, 8.703, 8.205], [5.513, 3.369, 7.992], [0.754, 0.923, 1.874], [3.811, 4.724, 3.364], [0.889, 1.221, 5.462], [2.819, 1.862, 7.09], [0.763, 5.905, 10.147], [8.748, 0.068, 2.571], [9.243, 2.774, 3.867], [9.064, 5.907, 3.931], [9.771, 3.91, 9.238], [3.229, 7.142, 4.376], [1.245, 4.679, 7.89], [1.611, 3.822, 5.56], [10.061, 8.258, 10.012], [4.416, 8.348, 9.991], [6.845, 8.703, 2.463], [6.347, 0.483, 1.415], [9.079, 1.598, 10.496], [2.503, 3.088, 2.016], [3.702, 8.409, 2.004], [8.666, 7.75, 7.329], [3.433, 6.162, 0.67], [3.245, 2.244, 4.462], [8.942, 6.976, 1.439], [4.159, 10.419, 8.336], [1.238, 7.637, 8.18], [2.246, 9.468, 4.027], [7.31, 3.541, 9.881], [1.513, 3.514, 10.408], [9.18, 3.7, 1.241], [3.588, 0.766, 1.197], [7.516, 8.231, 4.926], [5.707, 6.611, 3.765], [1.745, 10.161, 7.276], [4.958, 9.07, 4.206], [0.64, 5.831, 2.372], [7.05, 4.056, 5.457], [10.25, 8.102, 3.4], [9.762, 4.453, 6.214], [4.479, 5.269, 5.804], [6.992, 1.222, 8.656], [8.069, 9.388, 0.336], [5.167, 2.193, 10.381], [9.844, 0.472, 7.633], [5.027, 2.493, 2.48], [7.699, 7.089, 9.709], [0.769, 6.457, 5.86], [6.583, 6.09, 7.565], [3.846, 8.047, 7.309], [2.06, 0.984, 9.544], [1.898, 8.216, 0.137]], "Sc": [[2.07, 8.002, 6.479], [1.997, 4.992, 1.278], [8.553, 0.226, 9.116], [9.545, 1.914, 2.091], [9.334, 7.657, 5.462], [0.383, 9.948, 3.528]], "Si": [[8.676, 7.835, 0.12], [5.063, 1.448, 1.211], [6.227, 2.53, 9.192], [7.325, 7.415, 8.135], [0.34, 0.079, 6.554], [0.675, 4.441, 9.361], [3.515, 8.6, 3.588], [0.87, 7.516, 9.701], [3.425, 7.759, 0.536], [2.751, 0.591, 8.136], [6.303, 8.157, 3.903], [4.341, 5.924, 4.339], [7.494, 10.003, 1.785], [4.656, 8.843, 8.438], [2.145, 2.301, 5.666], [0.707, 4.915, 6.367], [3.677, 3.103, 3.15], [8.809, 3.235, 10.365], [9.92, 6.649, 2.714]], "Ti": [[2.025, 1.609, 0.718], [5.913, 4.638, 6.747], [8.726, 4.207, 4.743]]}}, "structure_relaxed_by_dft": {"cubic_cell_side_angstrom": 10.605, "positions_angstrom": {"O": [[10.53, 9.462, 5.549], [6.261, 8.673, 8.173], [5.539, 3.291, 7.952], [0.755, 0.958, 1.85], [3.891, 4.69, 3.379], [0.884, 1.239, 5.473], [2.826, 1.868, 7.095], [0.774, 5.9, 10.161], [8.729, 0.096, 2.552], [9.261, 2.839, 3.875], [9.063, 5.965, 3.963], [9.773, 3.931, 9.237], [3.243, 7.116, 4.3], [1.257, 4.681, 7.897], [1.622, 3.823, 5.557], [10.045, 8.242, 10.018], [4.388, 8.309, 9.951], [6.854, 8.697, 2.477], [6.323, 0.461, 1.397], [9.114, 1.603, 10.471], [2.525, 3.094, 2.015], [3.759, 8.446, 1.961], [8.656, 7.727, 7.346], [3.435, 6.161, 0.709], [3.244, 2.228, 4.457], [8.927, 6.954, 1.44], [4.144, 10.408, 8.342], [1.227, 7.654, 8.214], [2.255, 9.468, 3.95], [7.313, 3.514, 9.861], [1.511, 3.516, 10.419], [9.163, 3.686, 1.238], [3.554, 0.786, 1.187], [7.502, 8.276, 4.953], [5.742, 6.616, 3.818], [1.743, 10.159, 7.261], [4.953, 9.073, 4.199], [0.625, 5.842, 2.38], [7.048, 4.101, 5.472], [10.236, 8.139, 3.352], [9.772, 4.469, 6.22], [4.472, 5.272, 5.823], [6.981, 1.147, 8.735], [8.061, 9.392, 0.335], [5.148, 2.2, 10.378], [9.839, 0.457, 7.625], [5.036, 2.455, 2.486], [7.676, 7.087, 9.717], [0.815, 6.45, 5.864], [6.583, 6.062, 7.585], [3.837, 8.038, 7.276], [2.043, 0.99, 9.531], [1.891, 8.208, 0.162]], "Sc": [[2.056, 7.995, 6.531], [1.995, 5.006, 1.29], [8.581, 0.215, 9.147], [9.519, 1.945, 2.111], [9.287, 7.705, 5.479], [0.403, 9.917, 3.502]], "Si": [[8.654, 7.833, 0.129], [5.051, 1.44, 1.199], [6.232, 2.501, 9.19], [7.305, 7.399, 8.146], [0.332, 0.086, 6.549], [0.68, 4.444, 9.368], [3.537, 8.584, 3.55], [0.862, 7.513, 9.732], [3.426, 7.753, 0.527], [2.745, 0.587, 8.131], [6.305, 8.169, 3.92], [4.369, 5.913, 4.345], [7.486, 10.001, 1.788], [4.643, 8.829, 8.418], [2.156, 2.304, 5.67], [0.722, 4.918, 6.373], [3.697, 3.087, 3.151], [8.818, 3.236, 10.349], [9.911, 6.661, 2.718]], "Ti": [[2.017, 1.648, 0.695], [5.905, 4.629, 6.763], [8.727, 4.247, 4.759]]}}, "run_times": ["a learned potential's quench at 7 K/ps in LAMMPS, 4 melts to a run, 4 runs (400 to 403 atoms): 2,982 to 4,241 s each on 4 vCPUs (AMD EPYC, Intel Xeon).", "a learned potential's quench of 6 small cells in LAMMPS (81 atoms): 194 s on 4 vCPUs (AMD EPYC).", "r²SCAN relaxation, 6 runs (79 to 81 atoms): 46 to 138 s each on 16 vCPUs (Intel Xeon).", "r²SCAN single point, 6 runs (79 to 81 atoms): 8 to 16 s each on 16 vCPUs (Intel Xeon).", "HSE06 single point, 6 runs (79 to 81 atoms): 12 to 58 s each on 16 vCPUs (AMD EPYC, Intel Xeon)."]}